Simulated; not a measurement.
{"material": "Cmcm ScGe(001) on P-3m1 GeSb₄Te₇(0001)", "family": "metals on semiconductors and insulators", "design": {"substrate": "GeSb4Te7", "film": "ScGe", "fit": 1}, "method": "Our DFT code. r²SCAN+rVV10 with PAW at 480 eV and a dipole correction, on two stoichiometric slabs that meet at one interface, in vacuum. A metal's slab is about 12 Å thick, and another's about 18 to 22 Å, or less in the densest crystals. The learned potential PET-MAD, with D3, thins the strained film, relaxes each slab's far face, and searches the placings of a few stored endings. It moves a magnetic metal, and some other magnets, only as a whole, and those thin as a usual metal does. For up to three pairs of endings, DFT then relaxes up to 6 Å on each side of the interface, with the rest of the film rigid, and the same atoms of each slab alone. The values are those of the pair with the highest work of separation less the cost of its two cuts, which is the potential's less what the bare slabs gain in DFT. Band edges are the unstrained bulk crystals' in HSE06, plus spin–orbit shifts from r²SCAN in VASP where an element is as heavy as Cu (in a magnet, only with Se, Br, Te or I). They are lined up by the atoms' potentials in each slab's middle, and followed to the interface along any field there. Where a metal's carriers enter r²SCAN's own bands, they are read just behind the relaxed atoms. The crystals were relaxed once beforehand in VASP's r²SCAN+rVV10, and PET-MAD ranked their faces.", "check_against_measurements": {"summary": "The barriers were compared with published measurements on 249 pairs, whatever face was measured and with a pair's two barriers related by its measured gap, and were 0.45 eV off for electrons and 0.53 for holes (root mean square), with the largest misses on wide gaps. Their differences between two substrates under one metal beat predicting none, though for electrons only narrowly without the gaps of over 5 eV, but those between two metals on one substrate didn't: they were 0.44 eV off against 0.38, though 70% of those measured at 0.2 eV or more had the right sign. The works were compared with those of 62 pairs, mostly from liquid drops on ceramics or glass and then raised by 28% (the median by which the solid metals' calculated surface energies exceed their liquids' measured surface tensions), and were 0.76 J/m² too high on average, most of all on nitrides, SiC and diamond, and their differences were worse than predicting none (1.04 against 0.54 J/m²). The dipole is unchecked. Where two metals' barriers were calculated to differ by 0.65 eV or more, the measured difference was typically a third of that, so a ranking of metals is the calculation's, and may not hold in real contacts. The 25 electron barriers that were calculated at 0.6 eV or less, with 1.5 eV or more for holes, were 0.5 eV too low on average. About a fifth of the library was added after this comparison: most of its magnets, ordered alloys and semimetals, every crystal of over 24 atoms, and those with Pr, Nd or a noble gas. Eleven electron barriers with those metals, seven of them Cr's, were then 0.77 eV off, or 0.43 without Cr on BN, which was 2.2 eV too low. Three more were stopped unfinished.", "properties": {"electron barrier": {"bar": "missed, with an error in a change of substrate of 0.63 eV, against a bar of 0.40 and 1.31 for predicting no change", "least_change_taken_as_resolved": "0.65 eV"}, "hole barrier": {"bar": "missed, with an error in a change of substrate of 0.80 eV, against a bar of 0.40 and 1.71 for predicting no change", "least_change_taken_as_resolved": "0.8 eV"}}, "failed": {"a barrier's change between two metals on one substrate": "an error of 0.44 eV, against a bar of 0.40 and 0.38 for predicting no change", "work of separation": "an error in a change of 1.04 J/m², against a bar of 0.45 and 0.54 for predicting no change"}}, "known_limit": "Against measurements of liquid metals on crystals with a gap, this method's works of separation did worse than predicting no change. They are those of ideal, clean faces, and can be many times the measured ones, above all on diamond, SiC and nitrides.", "no_result": "The band edges of bulk GeSb₄Te₇ couldn't be calculated, so no DFT was run on the interface. The electrons did not reach self-consistency.", "run_times": ["structure search with the learned potential PET-MAD and D3 (206 atoms): 278 s on 16 vCPUs (AMD EPYC).", "r²SCAN+rVV10 potentials and edges of a bulk crystal in our DFT code (12 atoms): 17 s on 16 vCPUs (AMD EPYC).", "HSE06 band edges of a bulk crystal in our DFT code (12 atoms): 36 s on 16 vCPUs (AMD EPYC).", "a step, with no result: 393 s on 16 vCPUs (AMD EPYC)."]}